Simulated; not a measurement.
{"material": "R-3 SbI₃(0001) on C2/c LuNbO₄(22-1)", "family": "junctions of semiconductors and insulators", "design": {"substrate": "LuNbO4", "film": "SbI3", "fit": 1}, "method": "One abrupt interface between two stoichiometric slabs in vacuum, at 0 K, with the film strained to the substrate. Indices are on the axes of each space group's standard setting. Each crystal was relaxed beforehand in r²SCAN+rVV10 in VASP. The learned potential PET-MAD ranked its faces and endings, and with D3 chose the arrangement, and but for magnetic metals and some other magnets set the film's thinning and inner displacements and each slab's far face, which DFT holds as they are. r²SCAN+rVV10 in our DFT code (PAW, 480 eV, dipole correction) relaxed up to 6 Å on each side of the interface, and the same atoms of each slab alone, for up to three pairs of endings. The values are those of the pair with the highest work of separation less the cost of its two cuts, which is the potential's less what the bare slabs gain in DFT. Band edges are those of the unstrained bulk crystals in HSE06, plus any spin–orbit shift from r²SCAN in VASP, lined up by the atoms' potentials in each slab's middle, and followed to the interface along any field there.", "check_against_measurements": {"summary": "The valence offsets were compared with published measurements on 103 pairs, whatever face was measured, and the conduction offsets on 40, many of them derived from measured gaps. They were 0.91 and 0.93 eV off (root mean square). Half of the valence offsets were within 0.38 eV, but 19 missed by over 1 eV, and the worst by 3.9 eV. Sorted afterwards, those with a face that is said to be made neutral by a partly filled plane, or with a warning of a field, did no better than predicting no change, and those with a gap of over 6 eV were about 1.2 eV off. The work and the dipole are unchecked. About a fifth of the library was added after this comparison: most of its magnets, ordered alloys and semimetals, every crystal of over 24 atoms, and those with Pr, Nd or a noble gas.", "properties": {"valence offset": {"bar": "missed, with a mean error in a change of 0.92 eV, against a bar of 0.35 and 1.76 for predicting no change", "least_change_taken_as_resolved": "0.95 eV"}, "conduction offset": {"bar": "missed, with a mean error in a change of 0.70 eV, against a bar of 0.35 and 1.42 for predicting no change", "least_change_taken_as_resolved": "0.95 eV"}}}, "known_limit": "Where our DFT code holds a lanthanide's 4f shell in the core, it uses pslibrary's PAW files with an added f projector. That projector was set by agreement with VASP, so a repeat in VASP isn't wholly independent. Our DFT code often warns that a k-mesh, which is shifted off Γ, lacks the crystal's symmetry. For 107 bulk crystals with that warning, the HSE06 gaps were within 0.1 eV of VASP's. Its effect on the slabs is untested.", "warnings": ["The 4f electrons of Lu are held in the core, as for a trivalent atom, by pslibrary's PAW files with an added f projector that was set by agreement with VASP.", "Nothing tests how far the two crystals would react in time, or whether this interface could be grown. Other faces, endings or oxygen contents can give very different values."], "caution": "Some of these results are doubtful; see the notes after them.", "substrate": {"formula": "LuNbO4", "space_group": "C2/c", "lattice_lengths_A": [6.954, 10.71, 5.019], "face": "(22-1)", "cells_in_the_ending": 1, "outer_planes_before_relaxing": "O, O₃ at 1.1 Å, Lu₂Nb₂ at 1.7 Å, O₃ at 2.3 Å", "on_the_relaxed_bare_face": "each element's outermost atom lies at a depth of 0.0 Å for O, 1.7 Å for Nb and 1.9 Å for Lu", "hse06_gap_eV": 5.2, "r2scan_rvv10_gap_without_spin_orbit_coupling_eV": 4.1, "spin_orbit_coupling_included": true, "bare_ionisation_energy_eV": 8.29, "bare_electron_affinity_eV": 3.09}, "film": {"formula": "SbI3", "space_group": "R-3", "lattice_lengths_A": [7.431, 7.431, 20.74], "face": "(0001)", "cells_in_the_ending": 1, "outer_planes_before_relaxing": "I₃, Sb₂ at 1.8 Å", "on_the_relaxed_bare_face": "each element's outermost atom lies at a depth of 0.0 Å for I and 1.8 Å for Sb", "note": "The lattice lengths are the unstrained crystal's, and the bare levels the strained film's.", "hse06_gap_eV": 2.19, "r2scan_rvv10_gap_without_spin_orbit_coupling_eV": 2.27, "spin_orbit_coupling_included": true, "bare_ionisation_energy_eV": 6.24, "bare_electron_affinity_eV": 4.05}, "fit": "2 cells of SbI₃(0001) on 2 of LuNbO₄(22-1), with [1-210] along [102], in 95.0 Å² and 216 atoms; the film is strained by +0.5% and −1.2% in the plane and +0.4% along its normal", "values": {"valence_offset_eV": 2.27, "conduction_offset_eV": -0.75, "work_of_separation_J_per_m2": 0.48, "shortest_distance_across_A": 1.95, "interface_dipole_eV": 0.21, "alignment": "straddling (type I), with the lower conduction edge in SbI₃ and the higher valence edge in SbI₃"}, "standard_errors": {}, "definitions": {"valence_offset_eV": "The film's valence edge less the substrate's.", "conduction_offset_eV": "The film's conduction edge less the substrate's.", "work_of_separation_J_per_m2": "The energy to part the interface into two relaxed slabs, with the film still strained.", "shortest_distance_across_A": "The shortest distance between an atom of the substrate and one of the film.", "interface_dipole_eV": "How far joining raises the film's levels against the substrate's, from where a common vacuum level puts them."}, "search": ["the learned potential PET-MAD, with D3's dispersion, relaxed 32 placings, and has a work of separation of 0.43 J/m² for this one", "LuNbO₄ ends, before relaxing and in one cell of its face, in O, O₃ at 1.1 Å, Lu₂Nb₂ at 1.7 Å, O₃ at 2.3 Å", "SbI₃ ends, before relaxing and in one cell of its face, in I₃, Sb₂ at 1.8 Å"], "other_endings": [], "bonding": "shortest distance across 1.95 Å (Sb–O, the film's atom first); contacts within 1.17 times their covalent radii and 0.7 Å of both atoms' shortest: Sb–O 1.1 per nm² at 1.95 Å, I–Lu 3.2 per nm² at 3.16–3.32 Å", "structure": {"cell_A": [[-0.114, 7.436, 0.0], [-12.77, 0.0, 0.0], [0.0, 0.0, 53.76]], "symbols": "O O O O Nb Lu Lu Nb O O O O O O O O Nb Lu Lu Nb O O O O O O O O Nb Lu Lu Nb O O O O O O O O Nb Lu Lu Nb O O O O O O O O Nb Lu Lu Nb O O O O O O O O Nb Lu Lu Nb O O O O O O O O Nb Lu Lu Nb O O O O O O O O Nb Lu Lu Nb O O O O O O O O Nb Lu Lu Nb O O O O O O O O Nb Lu Lu Nb O O O O O O O O Nb Lu Lu Nb O O O O O O O O Nb Lu Lu Nb O O O O O O O O Nb Lu Lu Nb O O O O O O O O Nb Lu Lu Nb O O O O I I I Sb Sb I I I I I I Sb Sb I I I I I I Sb Sb I I I I I I Sb Sb I I I I I I Sb Sb I I I I I I Sb Sb I I I", "substrate_atoms": 168, "positions_from_the_learned_potential_A": [[-2.35, 3.95, 6.69], [-3.7, 6.44, 7.75], [-6.06, 4.42, 7.79], [-6.17, 0.34, 7.92], [-5.4, 6.11, 8.37], [-1.98, 0.35, 8.59], [-5.39, 2.43, 8.61], [-1.99, 4.17, 8.37], [-1.21, 2.45, 8.89], [-1.36, 5.9, 9.14], [-3.69, 3.79, 9.16], [-3.94, 0.92, 9.58], [-5.27, 5.86, 10.22], [-5.65, 2.74, 10.7], [-1.55, 0.65, 10.74], [-1.76, 4.1, 11.08], [-1.0, 2.41, 11.34], [-4.03, 4.28, 11.35], [-0.81, 6.09, 11.42], [-3.85, 0.53, 11.44], [-3.15, 6.29, 11.84], [-3.23, 2.24, 12.03], [-5.55, 0.28, 12.1], [-5.92, 4.61, 12.58], [-0.8, 2.14, 13.16], [-1.17, 6.49, 13.61], [-3.49, 4.46, 13.67], [-3.58, 0.47, 13.9], [-2.89, 6.19, 14.24], [-5.89, 0.62, 14.31], [-2.66, 2.48, 14.35], [-5.78, 4.34, 14.42], [-4.98, 2.63, 14.76], [-5.18, 6.07, 14.99], [-1.12, 4.04, 15.04], [-1.37, 0.96, 15.5], [-2.75, 5.92, 16.07], [-3.0, 2.84, 16.53], [-5.32, 0.81, 16.59], [-5.53, 4.25, 16.82], [-4.72, 2.54, 17.16], [-1.45, 4.41, 17.22], [-4.62, 6.27, 17.26], [-1.23, 0.69, 17.33], [-0.54, 6.42, 17.67], [-0.63, 2.42, 17.9], [-2.95, 0.39, 17.96], [-3.32, 4.75, 18.42], [-4.59, 2.27, 18.99], [-4.95, 6.63, 19.45], [-0.89, 4.6, 19.5], [-0.98, 0.61, 19.73], [-0.29, 6.33, 20.07], [-3.29, 0.76, 20.14], [-0.07, 2.62, 20.18], [-3.18, 4.48, 20.25], [-2.38, 2.77, 20.59], [-2.58, 6.21, 20.82], [-4.91, 4.18, 20.87], [-5.16, 1.1, 21.33], [-0.19, 6.05, 21.9], [-0.41, 2.95, 22.4], [-2.75, 0.97, 22.45], [-2.95, 4.36, 22.66], [-2.12, 2.69, 23.04], [-5.29, 4.53, 23.05], [-2.03, 6.41, 23.13], [-4.98, 0.81, 23.14], [-4.32, 6.54, 23.54], [-4.43, 2.52, 23.78], [-0.33, 0.52, 23.81], [-0.8, 4.85, 24.24], [-2.03, 2.33, 24.89], [-2.41, 6.91, 25.36], [-4.71, 4.7, 25.25], [-4.73, 0.68, 25.71], [-4.09, 6.37, 25.97], [-0.59, 0.9, 25.95], [-3.94, 2.82, 25.97], [-0.69, 4.64, 26.1], [-6.15, 2.84, 26.48], [-6.38, 6.14, 26.59], [-2.45, 4.43, 26.57], [-3.94, 6.36, 27.83], [-8.73, 3.95, 6.69], [-10.09, 6.44, 7.75], [-12.44, 4.42, 7.79], [-12.56, 0.34, 7.92], [-11.79, 6.11, 8.37], [-8.37, 0.35, 8.59], [-11.78, 2.43, 8.61], [-8.38, 4.17, 8.37], [-7.6, 2.45, 8.89], [-7.74, 5.9, 9.14], [-10.08, 3.79, 9.16], [-10.32, 0.92, 9.58], [-11.65, 5.86, 10.22], [-12.04, 2.74, 10.7], [-7.94, 0.65, 10.74], [-8.14, 4.1, 11.08], [-7.38, 2.41, 11.34], [-10.41, 4.28, 11.35], [-7.19, 6.09, 11.42], [-10.23, 0.53, 11.44], [-9.53, 6.29, 11.84], [-9.61, 2.24, 12.03], [-11.94, 0.28, 12.1], [-12.3, 4.61, 12.58], [-7.19, 2.14, 13.16], [-7.55, 6.49, 13.61], [-9.87, 4.46, 13.67], [-9.96, 0.47, 13.9], [-9.27, 6.19, 14.24], [-12.27, 0.62, 14.31], [-9.05, 2.48, 14.35], [-12.17, 4.34, 14.42], [-11.36, 2.63, 14.76], [-11.56, 6.07, 14.99], [-7.5, 4.04, 15.04], [-7.75, 0.96, 15.5], [-9.14, 5.92, 16.07], [-9.39, 2.84, 16.53], [-11.71, 0.81, 16.59], [-11.91, 4.25, 16.82], [-11.11, 2.54, 17.16], [-7.84, 4.41, 17.22], [-11.0, 6.27, 17.26], [-7.62, 0.69, 17.33], [-6.93, 6.42, 17.67], [-7.02, 2.42, 17.9], [-9.34, 0.39, 17.96], [-9.7, 4.75, 18.42], [-10.97, 2.27, 18.99], [-11.34, 6.63, 19.45], [-7.28, 4.6, 19.5], [-7.36, 0.61, 19.73], [-6.67, 6.33, 20.07], [-9.68, 0.76, 20.14], [-6.45, 2.62, 20.18], [-9.57, 4.48, 20.25], [-8.77, 2.77, 20.59], [-8.97, 6.21, 20.82], [-11.29, 4.18, 20.87], [-11.54, 1.1, 21.33], [-6.54, 6.06, 21.91], [-6.79, 2.92, 22.39], [-9.11, 1.01, 22.47], [-9.32, 4.39, 22.63], [-8.5, 2.72, 23.08], [-11.64, 4.59, 23.06], [-8.44, 6.41, 23.14], [-11.37, 0.86, 23.16], [-10.73, 6.6, 23.44], [-10.78, 2.61, 23.75], [-6.68, 0.47, 23.83], [-7.23, 4.75, 24.22], [-8.41, 2.31, 24.93], [-8.77, 6.88, 25.31], [-11.08, 4.78, 25.32], [-11.15, 0.85, 25.6], [-10.51, 6.53, 26.04], [-6.97, 0.75, 25.95], [-10.37, 2.9, 25.96], [-7.09, 4.47, 26.07], [-12.59, 2.98, 26.5], [-12.76, 6.33, 26.61], [-8.76, 4.2, 26.76], [-10.13, 6.65, 27.72], [-11.6, 5.94, 47.07], [-0.88, 2.18, 47.06], [-3.04, 5.9, 47.07], [-0.95, 7.16, 45.31], [-9.46, 7.15, 45.28], [-11.46, 0.93, 43.52], [-2.98, 0.98, 43.53], [-0.93, 4.7, 43.52], [-9.38, 2.24, 40.19], [-11.55, 5.9, 40.18], [-0.82, 2.21, 40.19], [-11.5, 3.46, 38.43], [-0.91, 7.17, 38.38], [-2.91, 0.95, 36.63], [-0.86, 4.73, 36.63], [-11.48, 0.99, 36.63], [-0.85, 2.1, 33.22], [-9.34, 2.25, 33.35], [-11.41, 6.08, 33.33], [-9.25, 7.15, 31.85], [-11.44, 3.5, 31.31], [-0.67, 5.06, 29.78], [-11.14, 1.37, 29.42], [-9.2, 4.67, 30.03], [-5.16, 2.22, 47.07], [-7.32, 5.9, 47.06], [-9.37, 2.18, 47.07], [-7.28, 3.45, 45.31], [-3.02, 3.43, 45.28], [-5.13, 4.65, 43.52], [-9.42, 4.7, 43.53], [-7.25, 0.98, 43.52], [-3.05, 5.96, 40.19], [-5.11, 2.18, 40.18], [-7.26, 5.93, 40.19], [-5.17, 7.18, 38.43], [-7.24, 3.46, 38.38], [-9.35, 4.67, 36.63], [-7.19, 1.01, 36.63], [-5.15, 4.7, 36.63], [-7.22, 6.08, 33.36], [-3.07, 5.73, 33.22], [-4.94, 1.95, 33.14], [-2.99, 3.37, 31.79], [-4.33, 6.82, 29.68], [-6.78, 0.7, 29.31], [-5.47, 4.23, 29.82], [-2.4, 1.7, 28.52]], "relaxed_positions_A": [[-2.35, 3.95, 6.69], [-3.7, 6.44, 7.75], [-6.06, 4.42, 7.79], [-6.17, 0.34, 7.92], [-5.4, 6.11, 8.37], [-1.98, 0.35, 8.59], [-5.39, 2.43, 8.61], [-1.99, 4.17, 8.37], [-1.21, 2.45, 8.89], [-1.36, 5.9, 9.14], [-3.69, 3.79, 9.16], [-3.94, 0.92, 9.58], [-5.27, 5.86, 10.22], [-5.65, 2.74, 10.7], [-1.55, 0.65, 10.74], [-1.76, 4.1, 11.08], [-1.0, 2.41, 11.34], [-4.03, 4.28, 11.35], [-0.81, 6.09, 11.42], [-3.85, 0.53, 11.44], [-3.15, 6.29, 11.84], [-3.23, 2.24, 12.03], [-5.55, 0.28, 12.1], [-5.92, 4.61, 12.58], [-0.8, 2.14, 13.16], [-1.17, 6.49, 13.61], [-3.49, 4.46, 13.67], [-3.58, 0.47, 13.9], [-2.89, 6.19, 14.24], [-5.89, 0.62, 14.31], [-2.66, 2.48, 14.35], [-5.78, 4.34, 14.42], [-4.98, 2.63, 14.76], [-5.18, 6.07, 14.99], [-1.12, 4.04, 15.04], [-1.37, 0.96, 15.5], [-2.75, 5.92, 16.07], [-3.0, 2.84, 16.53], [-5.32, 0.81, 16.59], [-5.53, 4.25, 16.82], [-4.72, 2.54, 17.16], [-1.45, 4.41, 17.22], [-4.62, 6.27, 17.26], [-1.23, 0.69, 17.33], [-0.54, 6.42, 17.67], [-0.63, 2.42, 17.9], [-2.95, 0.39, 17.96], [-3.32, 4.75, 18.42], [-4.59, 2.27, 18.99], [-4.95, 6.63, 19.45], [-0.89, 4.6, 19.5], [-0.98, 0.61, 19.73], [-0.29, 6.33, 20.07], [-3.29, 0.76, 20.14], [-0.07, 2.62, 20.18], [-3.18, 4.48, 20.25], [-2.38, 2.77, 20.59], [-2.58, 6.21, 20.82], [-4.91, 4.18, 20.87], [-5.16, 1.1, 21.33], [-0.18, 6.06, 21.9], [-0.4, 2.96, 22.37], [-2.73, 0.96, 22.43], [-2.95, 4.36, 22.65], [-2.11, 2.69, 23.02], [-5.29, 4.53, 23.03], [-2.03, 6.4, 23.1], [-4.98, 0.8, 23.14], [-4.31, 6.53, 23.5], [-4.43, 2.53, 23.75], [-0.34, 0.52, 23.79], [-0.79, 4.85, 24.19], [-2.04, 2.33, 24.86], [-2.41, 6.91, 25.32], [-4.7, 4.69, 25.22], [-4.74, 0.68, 25.64], [-4.09, 6.36, 25.93], [-0.59, 0.89, 25.9], [-3.95, 2.81, 25.91], [-0.7, 4.63, 26.05], [-6.15, 2.83, 26.41], [-6.39, 6.14, 26.53], [-2.47, 4.43, 26.52], [-3.96, 6.36, 27.78], [-8.73, 3.95, 6.69], [-10.09, 6.44, 7.75], [-12.44, 4.42, 7.79], [-12.56, 0.34, 7.92], [-11.79, 6.11, 8.37], [-8.37, 0.35, 8.59], [-11.78, 2.43, 8.61], [-8.38, 4.17, 8.37], [-7.6, 2.45, 8.89], [-7.74, 5.9, 9.14], [-10.08, 3.79, 9.16], [-10.32, 0.92, 9.58], [-11.65, 5.86, 10.22], [-12.04, 2.74, 10.7], [-7.94, 0.65, 10.74], [-8.14, 4.1, 11.08], [-7.38, 2.41, 11.34], [-10.41, 4.28, 11.35], [-7.19, 6.09, 11.42], [-10.23, 0.53, 11.44], [-9.53, 6.29, 11.84], [-9.61, 2.24, 12.03], [-11.94, 0.28, 12.1], [-12.3, 4.61, 12.58], [-7.19, 2.14, 13.16], [-7.55, 6.49, 13.61], [-9.87, 4.46, 13.67], [-9.96, 0.47, 13.9], [-9.27, 6.19, 14.24], [-12.27, 0.62, 14.31], [-9.05, 2.48, 14.35], [-12.17, 4.34, 14.42], [-11.36, 2.63, 14.76], [-11.56, 6.07, 14.99], [-7.5, 4.04, 15.04], [-7.75, 0.96, 15.5], [-9.14, 5.92, 16.07], [-9.39, 2.84, 16.53], [-11.71, 0.81, 16.59], [-11.91, 4.25, 16.82], [-11.11, 2.54, 17.16], [-7.84, 4.41, 17.22], [-11.0, 6.27, 17.26], [-7.62, 0.69, 17.33], [-6.93, 6.42, 17.67], [-7.02, 2.42, 17.9], [-9.34, 0.39, 17.96], [-9.7, 4.75, 18.42], [-10.97, 2.27, 18.99], [-11.34, 6.63, 19.45], [-7.28, 4.6, 19.5], [-7.36, 0.61, 19.73], [-6.67, 6.33, 20.07], [-9.68, 0.76, 20.14], [-6.45, 2.62, 20.18], [-9.57, 4.48, 20.25], [-8.77, 2.77, 20.59], [-8.97, 6.21, 20.82], [-11.29, 4.18, 20.87], [-11.54, 1.1, 21.33], [-6.54, 6.06, 21.91], [-6.78, 2.93, 22.36], [-9.1, 1.0, 22.45], [-9.33, 4.39, 22.64], [-8.49, 2.71, 23.06], [-11.64, 4.58, 23.05], [-8.44, 6.41, 23.12], [-11.38, 0.85, 23.15], [-10.71, 6.58, 23.4], [-10.79, 2.6, 23.73], [-6.69, 0.48, 23.8], [-7.23, 4.76, 24.18], [-8.41, 2.31, 24.9], [-8.78, 6.89, 25.28], [-11.07, 4.77, 25.28], [-11.16, 0.85, 25.58], [-10.51, 6.52, 26.02], [-6.96, 0.74, 25.9], [-10.39, 2.9, 25.91], [-7.09, 4.46, 26.03], [-12.6, 2.97, 26.43], [-12.77, 6.33, 26.55], [-8.76, 4.18, 26.72], [-10.16, 6.62, 27.7], [-11.59, 5.95, 47.08], [-0.87, 2.19, 47.07], [-3.03, 5.91, 47.08], [-0.94, 7.18, 45.32], [-9.45, 7.16, 45.29], [-11.45, 0.94, 43.53], [-2.96, 0.99, 43.54], [-0.91, 4.71, 43.53], [-9.37, 2.25, 40.2], [-11.54, 5.91, 40.19], [-0.81, 2.23, 40.2], [-11.49, 3.47, 38.44], [-0.9, 7.19, 38.39], [-2.9, 0.96, 36.64], [-0.85, 4.74, 36.64], [-11.47, 1.0, 36.64], [-0.84, 2.1, 33.23], [-9.33, 2.27, 33.35], [-11.4, 6.09, 33.31], [-9.25, 7.19, 31.86], [-11.43, 3.53, 31.24], [-0.64, 5.06, 29.71], [-11.14, 1.39, 29.38], [-9.18, 4.68, 30.0], [-5.15, 2.23, 47.08], [-7.31, 5.91, 47.07], [-9.36, 2.19, 47.08], [-7.27, 3.46, 45.32], [-3.0, 3.44, 45.29], [-5.12, 4.66, 43.53], [-9.41, 4.71, 43.54], [-7.24, 0.99, 43.53], [-3.04, 5.97, 40.2], [-5.09, 2.2, 40.19], [-7.25, 5.94, 40.2], [-5.16, 7.19, 38.44], [-7.23, 3.47, 38.39], [-9.34, 4.68, 36.64], [-7.18, 1.02, 36.64], [-5.14, 4.72, 36.64], [-7.21, 6.1, 33.35], [-3.06, 5.75, 33.16], [-4.93, 1.94, 33.11], [-2.95, 3.36, 31.78], [-4.35, 6.84, 29.63], [-6.78, 0.7, 29.22], [-5.45, 4.25, 29.77], [-2.41, 1.7, 28.44]], "largest_force_eV_per_A": 0.056}, "notes_on_the_results": {"warnings": ["The joined cell has rearranged, moving an atom of Sb in SbI₃ by 2.0 Å, and another search could end elsewhere.", "The crystals have begun to react or mix, and the values include that. These atoms have lost at least half of their shortest bonds to their own crystal, and are bonded to the other: 1 Sb of SbI₃ (from I to O)."]}, "run_times": ["structure search with the learned potential PET-MAD and D3 (216 atoms): 549 s on 16 vCPUs (Intel Xeon).", "r²SCAN+rVV10 potentials and edges of a bulk crystal in our DFT code (12 atoms): 8 s on 16 vCPUs (AMD EPYC).", "HSE06 band edges of a bulk crystal in our DFT code (12 atoms): 42 s on 16 vCPUs (AMD EPYC).", "r²SCAN+rVV10 potentials and edges of a bulk crystal in our DFT code (8 atoms): 7 s on 16 vCPUs (AMD EPYC).", "HSE06 band edges of a bulk crystal in our DFT code (8 atoms): 41 s on 16 vCPUs (Intel Xeon).", "r²SCAN+rVV10 relaxation of a slab in our DFT code, 2 runs (168 to 216 atoms): 924 to 6,810 s each on 16 vCPUs (Intel Xeon).", "r²SCAN+rVV10 single point of a slab in our DFT code (216 atoms): 541 s on 60 vCPUs (Intel Xeon).", "r²SCAN+rVV10 single point of a slab in our DFT code (168 atoms): 670 s on 16 vCPUs (Intel Xeon).", "r²SCAN+rVV10 relaxation of a slab in our DFT code (48 atoms): 51 s on 16 vCPUs (Intel Xeon).", "r²SCAN+rVV10 single point of a slab in our DFT code (48 atoms): 56 s on 16 vCPUs (Intel Xeon)."]}